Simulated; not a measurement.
{"reaction": "Rh(EtCp)(chd) + Br → Rh(cyclo[C(CHCH3)CHCHCHCH])(chd) + HBr", "what": "Abstraction in the gas: Br takes H from C.", "abbreviations": {"EtCp": "ethylcyclopentadienyl, C7H9", "chd": "1,3-cyclohexadiene, C6H8"}, "about": "One reaction of two uncharged molecules in the gas. The first is a precursor for atomic layer or chemical vapour deposition, a fragment of one or the product of its earlier exchanges, and the other a co-reactant, etchant, by-product or radical that it may meet. Such reactions run where doses overlap, and are only analogues of those on a surface. The reaction was listed by rule, so the same pair may react faster in another way, and its molecules may never have been made. Each is taken as a monomer, though some, such as BH3 and many of Al's, dimerise. Formulas show which atoms are joined, and no multiple bonds.", "method": {"program": "PySCF 2.15.1, in Gaussian basis sets with density fitting. Elements beyond Kr have scalar-relativistic core potentials, and lighter ones no relativity.", "search": "The learned potential OrbMol-v2 searched each molecule's shapes, conformers and spins. It sought the path from random guesses with the bonds half made, and by drawing the free molecules together, and followed each saddle down on both sides. Isomers of one complex are taken to interconvert freely.", "structures": "The lowest few forms of each molecule and the lowest path's saddles were relaxed in ωB97X-D3(BJ), in def2-TZVP with def2-SVP on C and H. So were that path's intermediates, and the reactants' complex and the deepest one where the potential binds them by over 34 kJ/mol, in one whole spin. That functional also gave the harmonic vibrations (by finite differences), the dipoles, the Mayer bond orders and the Hirshfeld charges, whose free atoms are spherical, spin-restricted Hartree–Fock ones.", "energies": "Single points on those structures in def2-TZVPD, with no counterpoise correction. ωB97M-V is the main method, and each molecule has the spin that is lowest in it. Open shells are unrestricted, and so is a singlet saddle, pair's complex or molecule with a partly filled d shell, where ωB97X-D3(BJ) finds that lower. Those states were tested for stability only in that functional, from which the others start. The d⁰ molecules of Cr, Ru and Os were tested too, unless a doubt says otherwise, but are taken as open shells only where all four functionals prefer that by 8 kJ/mol or more, since exact exchange favours it. Other singlet molecules are restricted and untested. r²SCAN has no exact exchange, and usually puts barriers too low. Spin–orbit coupling is left out, but for the levels of free O, OH and halogen atoms, which are from separate first-order PBE0 runs in our DFT code.", "thermal_terms": "Ideal gases at 1 bar, of rigid rotors with unscaled harmonic vibrations, each in one conformer. The entropy of modes under about 100 cm⁻¹ is damped by Grimme's formula. All the methods share these terms.", "rates": "Transition-state theory from the free reactants over each saddle, with Eckart's tunnelling. That is in series with their meeting, as hard spheres 5 Å across, and with the products' parting, by detailed balance with such a meeting (or for a single product, with its falling apart at kT/h). They're forward rates, in the limit of high pressure, with any complex in a steady state. An error of 10 kJ/mol changes one eightfold at 300 °C. The shared entropies' error can be tenfold too, and isn't in the spread."}, "known_errors": ["Against measurements on small molecules, ωB97M-V missed three of our five marks. Its reaction enthalpies are off by 7 kJ/mol on average (8%) in 27 cases with no transition metal, which passed, and by 20 (24%) in 14 with one, which missed. Its 16 rates of abstraction are off threefold on average, which passed. Its 12 other rates are off twentyfold, and their changes between like cases by 106%, which missed. The worst are its only two of transition metals: Ti(NMe2)4 with NH3 is ten million times too slow, for no known reason, and Fe(CO)4 with H2, which changes spin, 20,000 times too fast. Its 20 activation energies are off by 7 kJ/mol (42%), which missed. In that order CCSD(T), which lacks that Ti case, is off by 6%, 16%, elevenfold, eightfold and 21%. Four more cases have no calculated rate. Nearly all the rates are of silanes and germanes, and none is of Mo, W, Ru, Rh or Ir, nor of an exchange between centres, a silylation, an addition to an oxo or a transfer of O.", "In 47 random cases with a rate, most of them small, a separate search from other random starts gave one over ten times higher in 1 (2%), by 300,000 times, and over ten times lower in 2.", "DFT refines only the potential's lowest saddle for a stage, unless that fails. "], "molecules": {"Rh(EtCp)(chd)": {"spin": "singlet", "reacting_bonds": ["C–H 1.10 Å, order 0.94"], "charges_e": ["Rh +0.33", "C -0.07"], "dipole_D": 0.2, "symmetry_number": 1}, "Br": {"spin": "doublet", "dipole_D": 0.0, "symmetry_number": 1}, "Rh(cyclo[C(CHCH3)CHCHCHCH])(chd)": {"spin": "doublet", "charges_e": ["Rh +0.33"], "dipole_D": 0.45, "symmetry_number": 1}, "HBr": {"spin": "singlet", "reacting_bonds": ["Br–H 1.42 Å, order 0.99"], "charges_e": ["Br -0.10"], "dipole_D": 0.95, "symmetry_number": 1}}, "reaction_enthalpy_at_298_K_kJ_mol": {"ωB97M-V": 15.5, "PW6B95-D3(BJ)": 0.3, "PBE0-D3(BJ)": -2.9, "r²SCAN-D4": -19.3, "range": "34.8 kJ/mol, 366% of their mean size", "signs": "differ"}, "of_which_zero_point_kJ_mol": -22.2, "reaction_entropy_at_298_K_J_mol_K": 43.5, "ωB97M-V_reaction_free_energy_at_1_bar_kJ_mol": {"100 °C": -0.6, "200 °C": -4.9, "300 °C": -9.3, "400 °C": -13.7}, "paths": [{"whole_spin": "doublet", "tries": 224, "path": "The lowest found. A lower one may exist.", "stages": [{"imaginary_mode_cm-1": "647i", "enthalpy_over_the_free_reactants_at_298_K_kJ_mol": {"ωB97M-V": -7.7, "PW6B95-D3(BJ)": -32.3, "PBE0-D3(BJ)": -43.7, "r²SCAN-D4": -62.4, "range": "54.7 kJ/mol, 150% of their mean size", "signs": "agree"}, "of_which_zero_point_kJ_mol": -19.4, "entropy_at_298_K_J_mol_K": -119.9, "parting": ["C–H 1.46 Å, order 0.38"], "forming": ["Br–H 1.61 Å, order 0.62"], "charge_on_the_first_reactants_atoms_e": 0.23, "spin_on_them": 0.74, "structure_Å": "Rh 0.00 0.00 0.00; C 1.65 2.28 3.38; H 2.30 3.17 3.45; H 1.66 1.77 4.36; H 0.62 2.63 3.19; C 2.13 1.35 2.29; H 3.21 1.18 2.24; H 2.14 2.25 1.15; C 1.33 0.21 1.91; C -0.06 -0.03 2.23; H -0.69 0.61 2.83; C -0.43 -1.32 1.73; H -1.39 -1.81 1.87; C 0.69 -1.84 1.01; H 0.74 -2.81 0.51; C 1.76 -0.89 1.10; H 2.75 -1.01 0.67; C -0.71 1.63 -1.09; H -0.54 2.64 -0.71; C 0.31 0.95 -1.83; H 1.27 1.43 -2.03; C 0.04 -0.43 -2.07; H 0.88 -1.03 -2.44; C -1.34 -0.90 -2.51; H -1.46 -0.74 -3.59; H -1.41 -1.98 -2.35; C -2.44 -0.16 -1.71; H -3.06 -0.88 -1.16; H -3.12 0.38 -2.39; C -1.82 0.81 -0.73; H -2.51 1.24 0.01; Br 2.31 3.45 0.08"}], "lowest_complexes_found": [{"what": "the reactants' complex", "enthalpy_over_the_free_reactants_at_298_K_kJ_mol": {"signs": "agree"}, "entropy_at_298_K_J_mol_K": -121.7, "parting": ["C–H 1.10 Å, order 0.93"], "forming": ["Br–H 3.12 Å, order 0.00"], "other_bonds_between_the_two": ["Rh–Br 2.63 Å, order 0.66"], "charge_on_the_first_reactants_atoms_e": 0.37, "spin_on_them": 0.84}]}], "rates": {"°C": [100, 200, 300, 400], "log10_rate_constant_cm3_per_molecule_and_s": {"ωB97M-V": [-11.7, -11.7, -11.8, -11.8], "PW6B95-D3(BJ)": [-9.6, -9.6, -9.8, -10.0], "PBE0-D3(BJ)": [-9.6, -9.5, -9.5, -9.6], "r²SCAN-D4": [-9.6, -9.5, -9.5, -9.4], "range": [2.1, 2.2, 2.3, 2.4]}, "ωB97M-V_log10_chance_per_collision": [-2.1, -2.2, -2.3, -2.3], "ωB97M-V_limited_at_300_°C_by": "a saddle", "ωB97M-V_tunnelling_factor_at_the_highest_saddle": [1.0, 1.0, 1.0, 1.0]}, "doubts": ["Some of these results are doubtful; see the notes after them."], "notes_on_the_results": {"doubts": ["Its highest saddle lies below the free reactants in electronic energy, where transition-state theory overstates the rate. No barrier was sought on the way into the complex before it."]}, "run_times": ["search over shapes, conformers and spins, with the learned potential OrbMol-v2, 2 runs (30 to 31 atoms): 297 to 333 s each on 16 vCPUs (AMD EPYC).", "ωB97X-D3(BJ) relaxations and vibrations, and single points in four functionals, in PySCF, 2 runs (30 to 31 atoms): 4,658 to 5,455 s each on 16 vCPUs (AMD EPYC).", "ωB97X-D3(BJ) relaxations and vibrations, and single points in four functionals, in PySCF, 2 runs (1 to 2 atoms): 7 to 10 s each on 4 vCPUs (AMD EPYC).", "search over shapes, conformers and spins, with the learned potential OrbMol-v2 (2 atoms): 14 s on 4 vCPUs (AMD EPYC).", "search for a reaction's path, with the learned potential OrbMol-v2, 2 runs (32 atoms): 1,710 to 2,491 s each on 16 vCPUs (AMD EPYC).", "ωB97X-D3(BJ) saddle search and vibrations, and single points in four functionals, in PySCF (32 atoms): 9,610 s on 16 vCPUs (Intel Xeon).", "ωB97X-D3(BJ) relaxation of a complex, its vibrations, and single points in four functionals, in PySCF (32 atoms): 12,136 s on 16 vCPUs (AMD EPYC)."]}